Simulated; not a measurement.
{"title": "Ordered monolayers of R–SiMe₂(NMe₂) (R = dodecyl) on hydroxylated monoclinic ZrO₂(-111), with 4.5 bridging OH per nm²", "method": "Plane-wave PAW DFT in VASP 6.6.1, at 0 K with no vibrations. rev-vdW-DF2 relaxed the structures, and r²SCAN+rVV10, optB88-vdW and BEEF-vdW are single points on those. The three vdW-DFs use VASP's recommended PAW datasets at 500 eV, and r²SCAN+rVV10 harder ones at 600 eV. The single points have real-space projectors, a dipole correction and on a metal a finer mesh of k-points than the relaxations. Smearing is Gaussian, of 0.15 eV on a metal and otherwise 0.03, and energies are extrapolated to none. At each density, rigid molecules with extended chains were packed from random starts, the learned potential PET-MAD-S with D3 relaxed and varied the best of those, and DFT relaxed the lowest few. The free molecule is the lowest of up to four conformers, with its chain extended.", "known_errors": "This kind of calculation missed our marks against measured monolayers, each of which was compared at its measured density, or else at the one with the lowest energy per molecule. For 33 layers the change of work function was off by 0.5 to 0.6 eV (69 to 87%, by the functional), mostly too negative, which is about as poor as guessing one value. Only 8 of those were measured from a clean face, and there rev-vdW-DF2 was off by 0.4 eV (56%). The tilts of 22 were off by 23° (109%), mostly too large. The thicknesses of 13 were off by 18%, and the densities of 18 by 19%, both mostly too small. The energies are unchecked. A second, harder search of 55 random layers found a packing over 0.1 eV lower for 3 of them, by up to 0.3 eV (16%). It moved their changes of work function, which depend strongly on the packing, by about 0.14 eV (12%) on average, and by up to 1.6 eV. Finer k-points moved 16 layers' energies by at most 0.02 eV (0.3% on average). The layer is a perfect crystal with at most three molecules in its cell, on a flat face. So small a cell can space the heads unevenly, which overstates a layer's crowding. A real layer has disordered chains, domains and pinholes, and may rebuild the face, as thiolates do on Cu, Ag and Au by binding adatoms. The search started from the stated form of the head, with acidic protons free to move, so another form may be lower. No barrier to forming the layer, or to its falling apart, was calculated. The energies leave out the entropy that a gas loses on binding, and any solvent, so they don't by themselves say which density forms. ", "face": {"name": "hydroxylated monoclinic ZrO₂(-111), with 4.5 bridging OH per nm²", "made": "The slab was cut from the bulk crystal, with 3 trilayers, of which the lowest is held. Water was split on it, at places that were sought with the learned potential PET-MAD and ranked in r²SCAN+rVV10. Its back has the same ending, which is held too. It keeps the lattice constants of r²SCAN+rVV10, and was relaxed again in each layer's own cell.", "caveat": "Every OH bridges two Zr, whereas half of those on the like face of HfO₂ are terminal, so the two differ in their sites as well as their cation."}, "molecule": {"formula": "C₁₆H₃₇NSi", "smiles": "CN(C)[Si](C)(C)CCCCCCCCCCCC", "R": "dodecyl"}, "equation": "O–H* + R–SiMe₂(NMe₂) → O–SiMe₂R* + HNMe₂", "notation": "* marks what is on the face, and a negative energy is downhill from the clean face and the gas. A tilt is from the face's normal, and the thickness runs from the clean face's highest atom to each molecule's highest, both other than H, and is averaged over the cell's molecules. The change of work function is that of the vacuum level over the face, against that under the slab. It leaves out band bending.", "layers": [{"molecules_per_nm²": 2.25, "area_per_molecule_Å²": 44.3, "molecules_in_the_cell": 1, "k_points": "3×3", "energy_of_the_equation_per_molecule_eV": {"rev-vdW-DF2": -1.73, "r²SCAN+rVV10": -1.81, "optB88-vdW": -2.25, "BEEF-vdW": -1.65}, "energy_per_area_in_rev-vdW-DF2_eV_per_nm²": -3.9, "change_of_work_function_eV": {"rev-vdW-DF2": 0.13, "r²SCAN+rVV10": 0.18, "optB88-vdW": 0.14, "BEEF-vdW": 0.16}, "tilt_of_each_tail_degrees": [66], "thickness_Å": 8.6, "gauche_bonds_within_the_cell's_tails": 0, "each_molecule's_bonds_to_the_face_Å": ["Si–O 1.66"], "packings_relaxed_with_the_potential": 80, "DFT's_other_packings_above_it_eV_per_molecule": [0.05, 0.07], "notes_on_the_results": {"doubts": ["One of the face's O has moved by 2.0 Å under the layer, and the values include that change of the face."]}}], "structure_of_one_layer": {"molecules_per_nm²": 2.25, "cell_Å": [[6.32, 3.705, 0.0], [-5.65, 3.705, 0.0], [0.0, 0.0, 48.0]], "atoms_Å": ["O -0.31 2.76 1.40 held", "H 0.14 2.00 1.00 held", "O -4.02 3.33 1.66 held", "H 1.79 6.41 1.13 held", "O 5.01 4.13 2.31 held", "O 2.50 4.40 2.56 held", "O -1.50 4.38 2.63 held", "Zr -2.29 2.35 2.65 held", "Zr 3.74 2.63 3.04 held", "Zr 0.57 3.81 3.10 held", "O 1.75 2.01 3.18 held", "Zr 0.50 0.40 3.40 held", "O 0.24 5.85 3.74 held", "O -0.66 2.23 4.03 held", "O -3.40 3.07 4.24 held", "O 3.78 2.99 5.00", "O 1.02 3.88 5.32", "O 0.25 0.31 5.55", "Zr -0.10 5.73 5.87", "O -1.39 4.17 6.14", "Zr -0.26 2.31 6.16", "Zr -3.36 3.53 6.29", "O -2.24 1.73 6.39", "Zr 2.77 3.86 6.61", "O 1.81 1.84 6.94", "O 1.64 5.68 7.09", "O 4.58 3.03 7.46", "O -0.24 2.63 8.20", "O -3.08 3.59 8.53", "O 2.45 3.71 8.73", "Zr 1.51 1.72 9.12", "O 0.26 0.14 9.62", "Zr 2.03 5.69 9.45", "Zr 4.54 3.27 9.44", "Zr -1.26 3.54 9.70", "O -2.19 1.60 9.98", "O 0.01 5.13 9.36", "O -2.35 5.41 10.23", "O 0.46 2.77 10.77", "H 0.98 3.51 11.19", "O -4.57 1.58 11.41", "Si -4.34 2.32 12.88", "C -5.58 3.71 13.08", "C -2.59 3.02 12.92", "C -4.58 1.05 14.25", "C -3.44 0.04 14.40", "C -3.71 -1.04 15.45", "C -2.54 -2.00 15.66", "C -2.90 -3.20 16.54", "C -1.80 -4.26 16.64", "C -2.17 -5.43 17.55", "C -1.10 -6.52 17.62", "C -1.45 -7.65 18.58", "C -0.40 -8.75 18.64", "C -0.76 -9.89 19.59", "C 0.30 -10.99 19.64", "H -5.53 4.15 14.09", "H -5.42 4.52 12.35", "H -6.61 3.33 12.95", "H -2.53 3.94 12.31", "H -2.30 3.32 13.94", "H -1.85 2.29 12.57", "H -4.72 1.59 15.21", "H -5.53 0.52 14.06", "H -2.50 0.57 14.66", "H -3.25 -0.46 13.43", "H -3.98 -0.56 16.41", "H -4.60 -1.62 15.14", "H -1.68 -1.45 16.10", "H -2.18 -2.36 14.68", "H -3.82 -3.67 16.16", "H -3.15 -2.84 17.56", "H -0.86 -3.79 17.00", "H -1.56 -4.64 15.63", "H -3.12 -5.87 17.20", "H -2.37 -5.05 18.57", "H -0.13 -6.07 17.92", "H -0.94 -6.93 16.60", "H -2.43 -8.08 18.30", "H -1.59 -7.23 19.60", "H 0.58 -8.32 18.94", "H -0.24 -9.17 17.62", "H -1.74 -10.32 19.29", "H -0.92 -9.48 20.61", "H 1.27 -10.60 19.99", "H 0.46 -11.43 18.64", "H 0.00 -11.81 20.32"]}, "run_times": ["rev-vdW-DF2 relaxation of a molecule in VASP, with the learned potential PET-MAD-S choosing the steps, 4 runs (55 atoms): 516 to 1,080 s each on 32 vCPUs (AMD EPYC).", "single points of a molecule in VASP, in rev-vdW-DF2, optB88-vdW, BEEF-vdW (55 atoms): 659 s on 32 vCPUs (AMD EPYC).", "single points of a molecule in VASP, in r²SCAN+rVV10 (55 atoms): 802 s on 32 vCPUs (Intel Xeon).", "rev-vdW-DF2 relaxation of a molecule in VASP, with the learned potential PET-MAD-S choosing the steps (10 atoms): 458 s on 8 vCPUs (AMD EPYC).", "single points of a molecule in VASP, in rev-vdW-DF2, optB88-vdW, BEEF-vdW (10 atoms): 708 s on 8 vCPUs (AMD EPYC).", "single points of a molecule in VASP, in r²SCAN+rVV10 (10 atoms): 599 s on 8 vCPUs (AMD EPYC).", "search over packings with the learned potential PET-MAD-S and D3 (87 atoms): 497 s on 16 vCPUs (AMD EPYC).", "rev-vdW-DF2 relaxation in VASP, with the learned potential PET-MAD-S choosing the steps, 3 runs (87 atoms): 519 to 784 s each on 32 vCPUs (AMD EPYC, Intel Xeon).", "rev-vdW-DF2 relaxation in VASP, with the learned potential PET-MAD-S choosing the steps, 2 runs (42 atoms): 923 to 925 s each on 16 vCPUs (AMD EPYC).", "single points in VASP, in rev-vdW-DF2, optB88-vdW, BEEF-vdW (87 atoms): 565 s on 32 vCPUs (Intel Xeon).", "single points in VASP, in r²SCAN+rVV10, 2 runs (42 to 87 atoms): 692 to 700 s each on 32 vCPUs (AMD EPYC).", "single points in VASP, in rev-vdW-DF2, with spin (87 atoms): 644 s on 32 vCPUs (Intel Xeon).", "single points in VASP, in rev-vdW-DF2, optB88-vdW, BEEF-vdW (42 atoms): 961 s on 16 vCPUs (AMD EPYC)."]}